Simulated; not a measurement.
{"series": "Reactions of Cu(hfac)(vtms) in the gas: exchange at Cu–hfac", "what_changes": "the other molecule", "about": "These values are gathered from the members' own records, and the series may have further members that aren't given here. A pair of members is compared in the methods that have both. The methods disagree on it if two put it in opposite orders, each by more than any stated margin, and it's otherwise too close to tell if one is within that margin. Signs are counted likewise. A percentage is null where the mean size is within the margin. Agreement between methods doesn't show that they're right.", "quantities": [{"quantity": "the reaction's enthalpy at 298 K, in kJ/mol", "methods_and_checks": ["Single points in def2-TZVPD in PySCF, on ωB97X-D3(BJ) structures (or in a few cases ωB97X-V's) that the learned potential OrbMol-v2 proposed, with harmonic thermal terms. Each is one reaction of free molecules in the gas, which was listed by rule, and the pair may react faster in another way. Against measurements on small molecules, ωB97M-V missed three of our five marks. Its reaction enthalpies are off by 7 kJ/mol on average (8%) in 27 cases with no transition metal, which passed, and by 20 (24%) in 14 with one, which missed. Its 16 rates of abstraction are off threefold on average, which passed. Its 12 other rates are off twentyfold, and their changes between like cases by 106%, which missed. The worst are its only two of transition metals: Ti(NMe2)4 with NH3 is ten million times too slow, for no known reason, and Fe(CO)4 with H2, which changes spin, 20,000 times too fast. Its 20 activation energies are off by 7 kJ/mol (42%), which missed. In that order CCSD(T), which lacks that Ti case, is off by 6%, 16%, elevenfold, eightfold and 21%. Four more cases have no calculated rate. Nearly all the rates are of silanes and germanes, and none is of Mo, W, Ru, Rh or Ir, nor of an exchange between centres, a silylation, an addition to an oxo or a transfer of O."], "members": [{"member": "Cu(hfac)(vtms) + AlH3 → CuH(vtms) + AlH2(hfac) (vtms is vinyltrimethylsilane, SiC5H12) (hfac is hexafluoroacetylacetonate, C5HO2F6)", "note": "Its own record has doubts.", "ωB97M-V": -67.4, "PW6B95-D3(BJ)": -67.8, "PBE0-D3(BJ)": -62.7, "r²SCAN-D4": -58.8}, {"member": "Cu(hfac)(vtms) + BH3 → CuH(vtms) + BH2OC(CF3)(CHC(CF3)(O)) (vtms is vinyltrimethylsilane, SiC5H12) (hfac is hexafluoroacetylacetonate, C5HO2F6)", "note": "Its own record has doubts.", "ωB97M-V": 21.2, "PW6B95-D3(BJ)": 17.9, "PBE0-D3(BJ)": 19.1, "r²SCAN-D4": 32.4}, {"member": "Cu(hfac)(vtms) + CH3OH → Cu(CH3O)(vtms) + Hhfac (vtms is vinyltrimethylsilane, SiC5H12) (hfac is hexafluoroacetylacetonate, C5HO2F6)", "ωB97M-V": 140.2, "PW6B95-D3(BJ)": 139.0, "PBE0-D3(BJ)": 136.7, "r²SCAN-D4": 138.6}, {"member": "Cu(hfac)(vtms) + H2O2 → Cu(vtms)(OOH) + Hhfac (vtms is vinyltrimethylsilane, SiC5H12) (hfac is hexafluoroacetylacetonate, C5HO2F6)", "ωB97M-V": 121.5, "PW6B95-D3(BJ)": 120.6, "PBE0-D3(BJ)": 121.6, "r²SCAN-D4": 120.7}, {"member": "Cu(hfac)(vtms) + HCl → Cu(vtms)Cl + Hhfac (vtms is vinyltrimethylsilane, SiC5H12) (hfac is hexafluoroacetylacetonate, C5HO2F6)", "ωB97M-V": 16.7, "PW6B95-D3(BJ)": 16.0, "PBE0-D3(BJ)": 13.9, "r²SCAN-D4": 30.1}, {"member": "Cu(hfac)(vtms) + HI → Cu(vtms)I + Hhfac (vtms is vinyltrimethylsilane, SiC5H12) (hfac is hexafluoroacetylacetonate, C5HO2F6)", "ωB97M-V": -11.2, "PW6B95-D3(BJ)": -13.6, "PBE0-D3(BJ)": -16.6, "r²SCAN-D4": 7.2}, {"member": "Cu(hfac)(vtms) + N2H4 → Cu(NH2NH)(vtms) + Hhfac (vtms is vinyltrimethylsilane, SiC5H12) (hfac is hexafluoroacetylacetonate, C5HO2F6)", "ωB97M-V": 160.6, "PW6B95-D3(BJ)": 160.0, "PBE0-D3(BJ)": 154.3, "r²SCAN-D4": 156.2}, {"member": "Cu(hfac)(vtms) + SiH4 → Cu(SiH3)(vtms) + Hhfac (vtms is vinyltrimethylsilane, SiC5H12) (hfac is hexafluoroacetylacetonate, C5HO2F6)", "ωB97M-V": 142.8, "PW6B95-D3(BJ)": 140.6, "PBE0-D3(BJ)": 134.5, "r²SCAN-D4": 159.0}], "agreement": {"margin": 4.0, "all methods": {"on_each_member's_sign": {"agree": 7, "disagree": 1}, "on_each_pair's_order": {"agree": 25, "disagree": 0, "too_close_to_tell": 3}}, "PW6B95-D3(BJ) against ωB97M-V": {"on_each_member's_sign": {"agree": 8, "disagree": 0}, "on_each_pair's_order": {"agree": 26, "disagree": 0, "too_close_to_tell": 2}, "mean_difference": -1.46, "mean_absolute_difference_as_percent_of_the_mean_size": 1.7, "mean_absolute_difference_in_changes_between_members_as_percent_of_their_mean_size": 1.2}, "PBE0-D3(BJ) against ωB97M-V": {"on_each_member's_sign": {"agree": 8, "disagree": 0}, "on_each_pair's_order": {"agree": 27, "disagree": 0, "too_close_to_tell": 1}, "mean_difference": -2.95, "mean_absolute_difference_as_percent_of_the_mean_size": 4.9, "mean_absolute_difference_in_changes_between_members_as_percent_of_their_mean_size": 4.7}, "r²SCAN-D4 against ωB97M-V": {"on_each_member's_sign": {"agree": 7, "disagree": 1}, "on_each_pair's_order": {"agree": 25, "disagree": 0, "too_close_to_tell": 3}, "mean_difference": 7.62, "mean_absolute_difference_as_percent_of_the_mean_size": 10.9, "mean_absolute_difference_in_changes_between_members_as_percent_of_their_mean_size": 10.4}}}, {"quantity": "the enthalpy of the fastest path's highest saddle over the free reactants at 298 K, in kJ/mol", "methods_and_checks": ["Single points in def2-TZVPD in PySCF, on ωB97X-D3(BJ) structures (or in a few cases ωB97X-V's) that the learned potential OrbMol-v2 proposed, with harmonic thermal terms. Each is one reaction of free molecules in the gas, which was listed by rule, and the pair may react faster in another way. Against measurements on small molecules, ωB97M-V missed three of our five marks. Its reaction enthalpies are off by 7 kJ/mol on average (8%) in 27 cases with no transition metal, which passed, and by 20 (24%) in 14 with one, which missed. Its 16 rates of abstraction are off threefold on average, which passed. Its 12 other rates are off twentyfold, and their changes between like cases by 106%, which missed. The worst are its only two of transition metals: Ti(NMe2)4 with NH3 is ten million times too slow, for no known reason, and Fe(CO)4 with H2, which changes spin, 20,000 times too fast. Its 20 activation energies are off by 7 kJ/mol (42%), which missed. In that order CCSD(T), which lacks that Ti case, is off by 6%, 16%, elevenfold, eightfold and 21%. Four more cases have no calculated rate. Nearly all the rates are of silanes and germanes, and none is of Mo, W, Ru, Rh or Ir, nor of an exchange between centres, a silylation, an addition to an oxo or a transfer of O."], "members": [{"member": "Cu(hfac)(vtms) + AlH3 → CuH(vtms) + AlH2(hfac) (vtms is vinyltrimethylsilane, SiC5H12) (hfac is hexafluoroacetylacetonate, C5HO2F6)", "note": "Its own record has doubts.", "ωB97M-V": -135.0, "PW6B95-D3(BJ)": -143.4, "PBE0-D3(BJ)": -138.9, "r²SCAN-D4": -138.9}, {"member": "Cu(hfac)(vtms) + BH3 → CuH(vtms) + BH2OC(CF3)(CHC(CF3)(O)) (vtms is vinyltrimethylsilane, SiC5H12) (hfac is hexafluoroacetylacetonate, C5HO2F6)", "note": "Its own record has doubts.", "ωB97M-V": -54.1, "PW6B95-D3(BJ)": -59.3, "PBE0-D3(BJ)": -64.0, "r²SCAN-D4": -48.3}, {"member": "Cu(hfac)(vtms) + HCl → Cu(vtms)Cl + Hhfac (vtms is vinyltrimethylsilane, SiC5H12) (hfac is hexafluoroacetylacetonate, C5HO2F6)", "ωB97M-V": 0.8, "PW6B95-D3(BJ)": 0.2, "PBE0-D3(BJ)": -5.9, "r²SCAN-D4": -1.9}, {"member": "Cu(hfac)(vtms) + HI → Cu(vtms)I + Hhfac (vtms is vinyltrimethylsilane, SiC5H12) (hfac is hexafluoroacetylacetonate, C5HO2F6)", "ωB97M-V": 6.6, "PW6B95-D3(BJ)": 2.9, "PBE0-D3(BJ)": -3.2, "r²SCAN-D4": 4.2}, {"member": "Cu(hfac)(vtms) + SiH4 → Cu(SiH3)(vtms) + Hhfac (vtms is vinyltrimethylsilane, SiC5H12) (hfac is hexafluoroacetylacetonate, C5HO2F6)", "ωB97M-V": 137.5, "PW6B95-D3(BJ)": 134.3, "PBE0-D3(BJ)": 116.0, "r²SCAN-D4": 117.2}], "agreement": {"margin": 4.0, "all methods": {"on_each_member's_sign": {"agree": 3, "disagree": 0, "too_close_to_tell": 2}, "on_each_pair's_order": {"agree": 9, "disagree": 0, "too_close_to_tell": 1}}, "PW6B95-D3(BJ) against ωB97M-V": {"on_each_member's_sign": {"agree": 3, "disagree": 0, "too_close_to_tell": 2}, "on_each_pair's_order": {"agree": 9, "disagree": 0, "too_close_to_tell": 1}, "mean_difference": -4.22, "mean_absolute_difference_as_percent_of_the_mean_size": 6.3, "mean_absolute_difference_in_changes_between_members_as_percent_of_their_mean_size": 2.9}, "PBE0-D3(BJ) against ωB97M-V": {"on_each_member's_sign": {"agree": 3, "disagree": 0, "too_close_to_tell": 2}, "on_each_pair's_order": {"agree": 9, "disagree": 0, "too_close_to_tell": 1}, "mean_difference": -10.4, "mean_absolute_difference_as_percent_of_the_mean_size": 15.5, "mean_absolute_difference_in_changes_between_members_as_percent_of_their_mean_size": 6.3}, "r²SCAN-D4 against ωB97M-V": {"on_each_member's_sign": {"agree": 4, "disagree": 0, "too_close_to_tell": 1}, "on_each_pair's_order": {"agree": 10, "disagree": 0}, "mean_difference": -4.7, "mean_absolute_difference_as_percent_of_the_mean_size": 10.5, "mean_absolute_difference_in_changes_between_members_as_percent_of_their_mean_size": 8.9}}}]}